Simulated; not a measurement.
{"material": "Immm CsO(010) on P6₃22 BaAl₂O₄(0001)", "family": "junctions of semiconductors and insulators", "design": {"substrate": "BaAl2O4", "film": "CsO", "fit": 1}, "method": "One abrupt interface between two stoichiometric slabs in vacuum, at 0 K, with the film strained to the substrate. Indices are on the axes of each space group's standard setting. Each crystal was relaxed beforehand in r²SCAN+rVV10 in VASP. The learned potential PET-MAD ranked its faces and endings, and with D3 chose the arrangement, and but for magnetic metals and some other magnets set the film's thinning and inner displacements and each slab's far face, which DFT holds as they are. r²SCAN+rVV10 in our DFT code (PAW, 480 eV, dipole correction) relaxed up to 6 Å on each side of the interface, and the same atoms of each slab alone, for up to three pairs of endings. The values are those of the pair with the highest work of separation less the cost of its two cuts, which is the potential's less what the bare slabs gain in DFT. Band edges are those of the unstrained bulk crystals in HSE06, plus any spin–orbit shift from r²SCAN in VASP, lined up by the atoms' potentials in each slab's middle, and followed to the interface along any field there.", "check_against_measurements": {"summary": "The valence offsets were compared with published measurements on 103 pairs, whatever face was measured, and the conduction offsets on 40, many of them derived from measured gaps. They were 0.91 and 0.93 eV off (root mean square). Half of the valence offsets were within 0.38 eV, but 19 missed by over 1 eV, and the worst by 3.9 eV. Sorted afterwards, those with a face that is said to be made neutral by a partly filled plane, or with a warning of a field, did no better than predicting no change, and those with a gap of over 6 eV were about 1.2 eV off. The work and the dipole are unchecked. About a fifth of the library was added after this comparison: most of its magnets, ordered alloys and semimetals, every crystal of over 24 atoms, and those with Pr, Nd or a noble gas.", "properties": {"valence offset": {"bar": "missed, with a mean error in a change of 0.92 eV, against a bar of 0.35 and 1.76 for predicting no change", "least_change_taken_as_resolved": "0.95 eV"}, "conduction offset": {"bar": "missed, with a mean error in a change of 0.70 eV, against a bar of 0.35 and 1.42 for predicting no change", "least_change_taken_as_resolved": "0.95 eV"}}}, "known_limit": "Our DFT code often warns that a k-mesh, which is shifted off Γ, lacks the crystal's symmetry. For 107 bulk crystals with that warning, the HSE06 gaps were within 0.1 eV of VASP's. Its effect on the slabs is untested.", "warnings": ["Nothing tests whether the two crystals would react, or whether this interface could be grown. Other faces, endings or oxygen contents can give very different values."], "caution": "Some of these results are doubtful; see the notes after them.", "substrate": {"formula": "BaAl2O4", "space_group": "P6_322", "lattice_lengths_A": [5.183, 5.183, 8.867], "face": "(0001)", "cells_in_the_ending": 1, "outer_planes_before_relaxing": "Al, O₃ at 0.5 Å, Al at 1.0 Å, BaO at 2.7 Å", "hse06_gap_eV": 5.63, "r2scan_rvv10_gap_without_spin_orbit_coupling_eV": 4.43, "spin_orbit_coupling_included": true, "bare_ionisation_energy_eV": 7.17, "bare_electron_affinity_eV": 1.54}, "film": {"formula": "CsO", "space_group": "Immm", "lattice_lengths_A": [4.281, 6.384, 7.485], "face": "(010)", "cells_in_the_ending": 1, "outer_planes_before_relaxing": "O, Cs₂ at 0.8 Å, O at 1.5 Å", "note": "The lattice lengths are the unstrained crystal's, and the bare levels the strained film's.", "hse06_gap_eV": 3.23, "r2scan_rvv10_gap_without_spin_orbit_coupling_eV": 2.08, "spin_orbit_coupling_included": true, "bare_ionisation_energy_eV": 3.19, "bare_electron_affinity_eV": -0.04}, "fit": "2 cells of CsO(010) on 3 of BaAl₂O₄(0001), with [10-1] along [1-100], in 69.8 Å² and 153 atoms; the film is strained by +4.9% and +3.9% in the plane and −3.6% along its normal", "values": {"valence_offset_eV": 2.74, "conduction_offset_eV": 0.34, "work_of_separation_J_per_m2": 1.3, "shortest_distance_across_A": 1.79, "interface_dipole_eV": -1.24, "alignment": "staggered (type II), with the lower conduction edge in BaAl₂O₄ and the higher valence edge in CsO"}, "standard_errors": {}, "definitions": {"valence_offset_eV": "The film's valence edge less the substrate's.", "conduction_offset_eV": "The film's conduction edge less the substrate's.", "work_of_separation_J_per_m2": "The energy to part the interface into two relaxed slabs, with the film still strained.", "shortest_distance_across_A": "The shortest distance between an atom of the substrate and one of the film.", "interface_dipole_eV": "How far joining raises the film's levels against the substrate's, from where a common vacuum level puts them."}, "search": ["the learned potential PET-MAD, with D3's dispersion, relaxed 32 placings of 2 pairs of endings, and has a work of separation of 1.30 J/m² for this one", "BaAl₂O₄ ends, before relaxing and in one cell of its face, in Al, O₃ at 0.5 Å, Al at 1.0 Å, BaO at 2.7 Å", "CsO ends, before relaxing and in one cell of its face, in O, Cs₂ at 0.8 Å, O at 1.5 Å"], "other_endings": ["in the same DFT with BaAl₂O₄ ending in BaO, Al at 1.7 Å, O₃ at 2.2 Å, Al at 2.7 Å, which ranks 0.66 J/m² behind: valence offset +2.56 eV, conduction offset +0.15 eV, dipole −0.24 eV and work of separation 0.63 J/m² (its joined cell's furthest atom, of O, moved 0.40 Å)"], "bonding": "shortest distance across 1.79 Å (O–Al, the film's atom first); contacts within 1.17 times their covalent radii and 0.7 Å of both atoms' shortest: O–Al 2.9 per nm² at 1.79–1.83 Å, Cs–O 12.9 per nm² at 2.83–3.52 Å", "structure": {"cell_A": [[0.0, 8.978, 0.0], [-7.775, -4.489, 0.0], [0.0, 0.0, 53.76]], "symbols": "Ba O Al O O O Al Ba O Al O O O Al Ba O Al O O O Al Ba O Al O O O Al Ba O Al O O O Al Ba O Al O O O Al Ba O Al O O O Al Ba O Al O O O Al Ba O Al O O O Al Ba O Al O O O Al Ba O Al O O O Al Ba O Al O O O Al Ba O Al O O O Al Ba O Al O O O Al Ba O Al O O O Al O Cs Cs O O Cs Cs O O Cs Cs O O Cs Cs O O Cs Cs O O Cs Cs O O Cs Cs O O Cs Cs O O Cs Cs O O Cs Cs O O Cs Cs O O Cs Cs O", "substrate_atoms": 105, "positions_from_the_learned_potential_A": [[-5.19, -0.0, 7.68], [-2.58, 1.5, 7.42], [-2.59, 1.5, 9.15], [-6.87, 2.91, 9.73], [-4.27, 1.58, 9.73], [-4.42, 4.5, 9.73], [-5.18, 2.99, 10.21], [-5.18, 0.0, 11.95], [-5.18, 2.99, 11.95], [-5.18, 2.99, 13.69], [-5.95, 4.49, 14.17], [-6.09, 1.58, 14.17], [-3.5, 2.91, 14.17], [-2.59, 1.5, 14.64], [-5.18, -0.0, 16.38], [-2.59, 1.5, 16.38], [-2.59, 1.5, 18.12], [-6.86, 2.91, 18.6], [-4.27, 1.58, 18.6], [-4.41, 4.49, 18.6], [-5.18, 2.99, 19.08], [-5.18, -0.0, 20.82], [-5.18, 2.99, 20.82], [-5.18, 2.99, 22.56], [-5.95, 4.49, 23.03], [-6.09, 1.58, 23.03], [-3.5, 2.91, 23.03], [-2.6, 1.49, 23.5], [-5.26, -0.02, 25.15], [-2.61, 1.52, 25.25], [-2.73, 1.33, 26.98], [-7.0, 2.35, 28.04], [-4.4, 1.28, 27.42], [-4.74, 4.11, 27.45], [-5.28, 2.61, 28.15], [-0.0, -0.0, 7.68], [-5.18, 5.98, 7.42], [-5.18, -2.99, 9.15], [-1.69, 2.91, 9.73], [-6.86, -2.91, 9.73], [-7.01, 0.01, 9.73], [-0.0, 2.99, 10.21], [-0.0, 0.0, 11.95], [-7.77, -1.5, 11.95], [-7.78, -1.5, 13.69], [-0.77, 4.49, 14.17], [-0.91, 1.58, 14.17], [-6.09, -1.58, 14.17], [-5.18, -2.99, 14.64], [0.0, 0.0, 16.38], [-5.18, -2.99, 16.38], [-5.18, -2.99, 18.12], [-1.68, 2.91, 18.6], [-6.86, -2.91, 18.6], [-7.01, -0.0, 18.6], [-7.78, -1.5, 19.08], [0.0, 0.0, 20.82], [-7.78, -1.5, 20.82], [-7.78, -1.5, 22.56], [-0.77, 4.49, 23.03], [-0.91, 1.58, 23.03], [-6.09, -1.58, 23.03], [-5.17, 5.98, 23.53], [-0.0, 0.03, 25.16], [-5.14, 5.92, 25.29], [-5.32, 5.7, 27.03], [-1.8, 2.58, 27.72], [-6.98, -3.04, 27.47], [-7.38, -0.35, 26.65], [-0.1, 2.92, 27.75], [-2.6, 4.49, 7.68], [-7.77, 1.5, 7.42], [-0.0, 5.99, 9.15], [-4.28, -1.58, 9.73], [-1.68, 6.07, 9.73], [-1.82, 0.01, 9.73], [-2.59, -1.5, 10.21], [-2.59, 4.49, 11.95], [-2.59, 7.48, 11.95], [-2.59, 7.48, 13.69], [-3.36, -0.0, 14.17], [-3.5, 6.07, 14.17], [-0.91, 7.4, 14.17], [-0.0, 5.99, 14.64], [-2.59, 4.49, 16.38], [-0.0, 5.99, 16.38], [-0.0, 5.99, 18.12], [-4.27, -1.58, 18.6], [-1.68, 6.07, 18.6], [-1.82, -0.0, 18.6], [-2.59, 7.48, 19.08], [-2.59, 4.49, 20.82], [-2.59, 7.48, 20.82], [-2.59, 7.48, 22.56], [-3.36, -0.0, 23.03], [-3.5, 6.07, 23.03], [-0.91, 7.4, 23.03], [-7.77, 1.52, 23.53], [-2.66, 4.28, 25.24], [-7.63, 1.87, 25.25], [-0.03, 5.81, 26.9], [-4.31, -2.02, 27.71], [-1.76, 5.83, 27.26], [-1.99, -0.25, 27.28], [-2.69, 7.22, 27.41], [-4.92, -1.52, 46.34], [-2.08, 7.05, 45.82], [-7.74, -1.1, 45.83], [-4.91, -1.51, 44.83], [-1.03, 5.22, 43.45], [-5.95, 0.28, 42.67], [-7.77, 3.44, 42.66], [-1.03, 5.22, 41.93], [-1.03, 0.73, 40.36], [-2.04, 7.01, 39.61], [-0.01, 3.44, 39.61], [-1.03, 0.73, 38.85], [-1.03, 5.22, 37.29], [-5.93, 0.28, 36.53], [-0.01, 7.92, 36.53], [-1.03, 5.22, 35.77], [-1.08, 0.64, 34.3], [-2.16, 7.03, 33.59], [-0.0, 3.26, 33.43], [-1.0, 0.53, 32.81], [-0.09, 3.24, 30.63], [-4.86, -0.73, 30.13], [-7.45, 1.61, 30.82], [-7.55, -0.7, 29.29], [-1.03, 0.73, 46.34], [-5.96, 4.81, 45.82], [-3.86, 1.14, 45.83], [-1.03, 0.73, 44.83], [-4.91, 2.98, 43.45], [-2.06, 2.53, 42.67], [-3.88, 5.68, 42.66], [-4.91, 2.98, 41.93], [-4.91, -1.51, 40.36], [-5.93, 4.77, 39.61], [-3.89, 1.19, 39.61], [-4.91, -1.51, 38.85], [-4.91, 2.98, 37.29], [-2.04, 2.52, 36.53], [-3.89, 5.68, 36.53], [-4.91, 2.98, 35.77], [-4.88, -1.46, 34.37], [-5.85, 4.8, 33.26], [-3.81, 1.37, 33.19], [-4.87, -1.37, 32.87], [-5.29, 3.39, 30.89], [-0.45, 0.49, 29.93], [-2.79, 4.38, 29.75], [-4.81, 2.37, 29.91]], "relaxed_positions_A": [[-5.19, -0.0, 7.68], [-2.58, 1.5, 7.42], [-2.59, 1.5, 9.15], [-6.87, 2.91, 9.73], [-4.27, 1.58, 9.73], [-4.42, 4.5, 9.73], [-5.18, 2.99, 10.21], [-5.18, 0.0, 11.95], [-5.18, 2.99, 11.95], [-5.18, 2.99, 13.69], [-5.95, 4.49, 14.17], [-6.09, 1.58, 14.17], [-3.5, 2.91, 14.17], [-2.59, 1.5, 14.64], [-5.18, 0.0, 16.38], [-2.59, 1.5, 16.38], [-2.59, 1.5, 18.12], [-6.86, 2.91, 18.6], [-4.27, 1.58, 18.6], [-4.41, 4.49, 18.6], [-5.18, 2.99, 19.08], [-5.18, 0.0, 20.82], [-5.18, 2.99, 20.82], [-5.18, 2.99, 22.56], [-5.95, 4.49, 23.03], [-6.09, 1.58, 23.03], [-3.5, 2.91, 23.03], [-2.59, 1.49, 23.51], [-5.25, -0.04, 25.18], [-2.58, 1.52, 25.25], [-2.72, 1.33, 26.99], [-6.99, 2.39, 27.99], [-4.41, 1.3, 27.38], [-4.72, 4.13, 27.43], [-5.27, 2.63, 28.13], [-0.0, -0.0, 7.68], [-5.18, 5.98, 7.42], [-5.18, -2.99, 9.15], [-1.69, 2.91, 9.73], [-6.86, -2.91, 9.73], [-7.01, 0.01, 9.73], [-0.0, 2.99, 10.21], [-0.0, 0.0, 11.95], [-7.77, -1.5, 11.95], [-7.78, -1.5, 13.69], [-0.77, 4.49, 14.17], [-0.91, 1.58, 14.17], [-6.09, -1.58, 14.17], [-5.18, -2.99, 14.64], [0.0, 0.0, 16.38], [-5.18, -2.99, 16.38], [-5.18, -2.99, 18.12], [-1.68, 2.91, 18.6], [-6.86, -2.91, 18.6], [-7.01, 0.0, 18.6], [-7.78, -1.5, 19.08], [0.0, 0.0, 20.82], [-7.78, -1.5, 20.82], [-7.78, -1.5, 22.56], [-0.77, 4.49, 23.03], [-0.91, 1.58, 23.03], [-6.09, -1.58, 23.03], [-5.17, 5.98, 23.54], [-0.01, 0.03, 25.2], [-5.14, 5.93, 25.29], [-5.31, 5.72, 27.04], [-1.8, 2.59, 27.72], [-6.98, -3.03, 27.46], [-7.41, -0.35, 26.62], [-0.1, 2.93, 27.75], [-2.6, 4.49, 7.68], [-7.77, 1.5, 7.42], [0.0, 5.99, 9.15], [-4.28, -1.58, 9.73], [-1.68, 6.07, 9.73], [-1.82, 0.01, 9.73], [-2.59, -1.5, 10.21], [-2.59, 4.49, 11.95], [-2.59, 7.48, 11.95], [-2.59, 7.48, 13.69], [-3.36, 0.0, 14.17], [-3.5, 6.07, 14.17], [-0.91, 7.4, 14.17], [0.0, 5.99, 14.64], [-2.59, 4.49, 16.38], [0.0, 5.99, 16.38], [0.0, 5.99, 18.12], [-4.27, -1.58, 18.6], [-1.68, 6.07, 18.6], [-1.82, 0.0, 18.6], [-2.59, 7.48, 19.08], [-2.59, 4.49, 20.82], [-2.59, 7.48, 20.82], [-2.59, 7.48, 22.56], [-3.36, 0.0, 23.03], [-3.5, 6.07, 23.03], [-0.91, 7.4, 23.03], [-7.78, 1.52, 23.54], [-2.65, 4.28, 25.28], [-7.66, 1.87, 25.25], [-0.04, 5.82, 26.91], [-4.32, -1.98, 27.7], [-1.76, 5.83, 27.31], [-1.98, -0.24, 27.27], [-2.68, 7.23, 27.43], [-4.94, -1.57, 46.29], [-2.11, 7.0, 45.77], [-7.77, -1.16, 45.78], [-4.94, -1.57, 44.78], [-1.06, 5.17, 43.4], [-5.98, 0.22, 42.62], [-7.8, 3.38, 42.61], [-1.05, 5.17, 41.88], [-1.06, 0.68, 40.31], [-2.07, 6.96, 39.56], [-0.04, 3.38, 39.56], [-1.05, 0.68, 38.8], [-1.06, 5.17, 37.23], [-5.96, 0.22, 36.48], [-0.04, 7.87, 36.48], [-1.05, 5.17, 35.72], [-1.1, 0.58, 34.2], [-2.2, 6.96, 33.54], [-0.02, 3.23, 33.4], [-1.01, 0.47, 32.71], [-0.04, 3.29, 30.6], [-4.86, -0.74, 30.18], [-7.45, 1.65, 30.81], [-7.53, -0.66, 29.26], [-1.06, 0.67, 46.29], [-5.99, 4.75, 45.77], [-3.89, 1.08, 45.78], [-1.06, 0.67, 44.78], [-4.94, 2.92, 43.4], [-2.09, 2.47, 42.62], [-3.91, 5.63, 42.61], [-4.94, 2.92, 41.88], [-4.94, -1.57, 40.31], [-5.96, 4.71, 39.56], [-3.92, 1.13, 39.56], [-4.94, -1.57, 38.8], [-4.94, 2.92, 37.23], [-2.07, 2.47, 36.48], [-3.92, 5.62, 36.48], [-4.94, 2.92, 35.72], [-4.9, -1.54, 34.31], [-5.88, 4.74, 33.28], [-3.83, 1.32, 33.25], [-4.92, -1.38, 32.84], [-5.28, 3.38, 30.86], [-0.43, 0.53, 29.99], [-2.77, 4.34, 29.83], [-4.81, 2.36, 29.88]], "largest_force_eV_per_A": 0.063}, "notes_on_the_results": {"warnings": ["The joined cell has rearranged, moving an atom of Cs in CsO by 2.6 Å, and another search could end elsewhere."]}, "run_times": ["structure search with the learned potential PET-MAD and D3 (153 atoms): 501 s on 16 vCPUs (AMD EPYC).", "r²SCAN+rVV10 potentials and edges of a bulk crystal in our DFT code, 2 runs (4 to 14 atoms): 6 to 12 s each on 16 vCPUs (AMD EPYC).", "HSE06 band edges of a bulk crystal in our DFT code, 2 runs (4 to 14 atoms): 8 to 11 s each on 16 vCPUs (AMD EPYC).", "r²SCAN+rVV10 relaxation of a slab in our DFT code, 5 runs (48 to 153 atoms): 61 to 300 s each on 16 vCPUs (Intel Xeon).", "r²SCAN+rVV10 single point of a slab in our DFT code, 5 runs (48 to 153 atoms): 70 to 363 s each on 16 vCPUs (AMD EPYC, Intel Xeon)."]}